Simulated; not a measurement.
{"material": "amorphous As₃₉Si₈Se₃₅S₁₈", "family": "chalcogenide glasses", "design": {"Ge": 0, "As": 39, "Sb": 0, "Si": 8, "Ga": 0, "chalcogens": {"Se": 66, "S": 34}}, "nominal_atomic_percent": {"As": 39, "Si": 8, "Se": 34.98, "S": 18.02}, "method": "One small cell of this glass, which a learned potential quenched from the melt. r²SCAN-D3 in the DFT code relaxed the atoms without spin, in a cell whose volume the potential had set, and HSE06 was run on the result. A gap lies between a cell's highest filled and lowest empty levels at Γ. The gap without tail states leaves about four orbitals per hundred atoms out of each band. The formation energy is from the elements' crystals, with no correction. The quench is many orders of magnitude faster than any real melt's, and the glass has no hydrogen or pores, so a deposited film may be denser or lighter. This composition may crystallise or unmix when it is really melted. In tests r²SCAN-D3 lowered the potential's resting cells by 20 to 75 meV/atom, so the potential's structures are approximate.", "check_against_measurements": "None of these values has been checked against measurements.", "atoms_in_the_cell": {"As": 32, "S": 14, "Se": 28, "Si": 7}, "shows_crystalline_order": false, "formation_energy_ev_per_atom": -0.149, "r2scan_gap_ev": 1.142, "r2scan_gap_without_tail_states_ev": 1.894, "hse06_gap_ev": 1.596, "hse06_gap_without_tail_states_ev": 2.414, "relaxation": {"converged": true, "steps": 28, "energy_change_ev": -2.568, "largest_force_left_ev_per_angstrom": 0.045}, "structure_from_the_learned_potential": {"cubic_cell_side_angstrom": 13.4, "positions_angstrom": {"As": [[4.446, 13.32, 9.472], [13.393, 10.587, 3.456], [8.533, 7.848, 1.607], [3.466, 10.425, 5.005], [4.563, 3.239, 8.303], [10.993, 5.079, 5.163], [0.099, 4.709, 11.308], [10.748, 12.509, 10.886], [5.087, 8.058, 3.27], [4.896, 5.672, 8.317], [9.749, 13.035, 0.922], [1.912, 4.464, 3.092], [2.316, 11.278, 2.905], [13.12, 10.783, 8.25], [11.696, 9.833, 6.435], [0.063, 12.704, 13.338], [11.091, 10.252, 0.208], [9.652, 4.332, 2.3], [8.117, 5.038, 7.704], [6.983, 8.894, 6.049], [1.42, 0.126, 3.566], [8.478, 11.398, 2.371], [2.232, 5.485, 10.307], [12.963, 3.444, 9.189], [6.282, 12.874, 11.167], [11.854, 13.278, 8.786], [13.057, 12.548, 5.005], [3.818, 5.707, 12.223], [10.667, 8.188, 2.891], [13.324, 1.029, 1.741], [2.805, 3.266, 6.136], [5.859, 10.222, 4.244]], "S": [[10.242, 10.391, 3.434], [1.975, 10.016, 12.715], [11.722, 4.932, 3.011], [9.911, 0.121, 7.685], [8.322, 10.565, 6.854], [5.124, 0.005, 2.445], [3.848, 1.386, 5.346], [12.036, 0.563, 12.108], [2.46, 6.751, 0.347], [8.09, 1.215, 0.871], [3.119, 8.279, 4.363], [8.211, 12.974, 4.013], [7.843, 2.8, 7.403], [5.109, 11.706, 12.731]], "Se": [[4.668, 7.837, 11.372], [4.904, 9.416, 1.285], [5.305, 9.174, 7.755], [9.24, 5.865, 0.464], [2.115, 0.222, 12.427], [10.946, 7.966, 7.802], [11.771, 10.345, 11.283], [8.757, 5.401, 4.289], [12.294, 6.761, 10.942], [11.205, 0.458, 2.692], [3.643, 4.985, 4.696], [0.079, 8.853, 5.125], [10.564, 3.459, 9.439], [6.218, 5.632, 6.31], [1.187, 8.69, 8.643], [7.405, 10.922, 10.314], [1.181, 12.073, 6.826], [0.04, 5.269, 7.631], [3.134, 2.794, 1.82], [11.025, 2.662, 5.616], [2.895, 3.172, 9.994], [6.57, 2.853, 3.599], [3.238, 11.25, 9.686], [0.754, 3.134, 4.712], [12.238, 8.319, 1.054], [6.84, 5.414, 9.719], [8.885, 9.343, 13.16], [5.774, 12.94, 7.491]], "Si": [[3.453, 8.535, 13.16], [3.137, 11.638, 11.934], [9.902, 2.273, 7.566], [6.688, 10.973, 8.16], [12.877, 7.196, 8.758], [7.09, 0.81, 2.712], [4.523, 1.851, 3.372]]}}, "structure_relaxed_by_dft": {"cubic_cell_side_angstrom": 13.4, "positions_angstrom": {"As": [[4.205, 13.164, 9.379], [0.747, 10.407, 3.057], [8.321, 8.216, 1.369], [3.718, 9.653, 5.502], [4.538, 2.994, 8.641], [10.668, 5.476, 5.338], [13.232, 4.691, 11.045], [11.218, 12.815, 10.54], [5.165, 7.582, 3.4], [4.909, 5.463, 8.677], [9.741, 0.119, 0.631], [1.589, 4.403, 3.983], [3.151, 10.939, 3.423], [13.329, 11.193, 7.791], [11.903, 10.071, 6.085], [0.127, 12.788, 13.202], [10.794, 10.392, 12.957], [9.327, 4.763, 2.582], [8.107, 4.814, 7.857], [7.319, 8.522, 6.617], [1.374, 0.75, 3.098], [8.519, 11.786, 2.028], [2.179, 5.339, 10.513], [13.031, 3.438, 8.877], [5.97, 12.896, 11.277], [12.08, 13.322, 8.259], [0.02, 12.441, 4.333], [3.259, 5.367, 12.788], [10.547, 8.608, 2.489], [13.224, 1.406, 1.234], [2.763, 2.556, 6.869], [6.102, 9.519, 4.646]], "S": [[10.305, 10.81, 3.01], [1.847, 9.636, 12.619], [11.475, 5.384, 3.205], [10.108, 0.093, 7.127], [8.357, 10.601, 6.888], [5.065, 0.58, 2.26], [3.836, 1.168, 5.351], [13.157, 0.406, 11.22], [1.945, 6.657, 0.812], [8.026, 1.599, 0.756], [3.337, 7.572, 4.665], [8.176, 13.201, 3.787], [7.742, 2.551, 7.724], [5.202, 11.038, 12.369]], "Se": [[4.764, 7.272, 12.381], [4.388, 9.435, 1.841], [5.865, 8.947, 8.505], [8.836, 5.978, 0.596], [2.522, 13.102, 13.179], [11.181, 8.301, 7.508], [11.728, 10.438, 10.752], [8.48, 6.193, 4.349], [12.16, 6.743, 10.515], [11.181, 0.867, 2.39], [3.113, 4.652, 5.875], [0.263, 8.887, 4.884], [10.652, 3.125, 9.325], [6.153, 5.517, 6.591], [1.549, 8.304, 8.322], [7.83, 11.942, 10.161], [1.437, 12.345, 6.293], [13.174, 5.196, 7.296], [3.205, 3.552, 2.419], [10.519, 3.026, 5.399], [2.962, 3.043, 10.473], [6.667, 3.052, 3.917], [2.867, 11.205, 9.731], [0.395, 2.387, 4.569], [11.946, 8.578, 0.536], [6.981, 5.277, 9.934], [8.55, 9.338, 12.698], [5.46, 12.574, 7.443]], "Si": [[3.138, 8.272, 0.184], [3.121, 11.247, 11.978], [9.816, 2.205, 7.404], [6.857, 11.0, 8.317], [13.066, 7.251, 8.434], [7.079, 1.212, 2.641], [4.581, 2.158, 3.628]]}}, "run_times": ["a learned potential's quench at 0.5 K/ps in LAMMPS, 4 melts to a run, 4 runs (400 atoms): 7,067 to 7,832 s each on 4 vCPUs (AMD EPYC).", "a learned potential's quench of 6 small cells in LAMMPS (77 atoms): 290 s on 4 vCPUs (AMD EPYC).", "r²SCAN-D3 relaxation, 6 runs (77 to 81 atoms): 139 to 544 s each on 16 vCPUs (AMD EPYC).", "r²SCAN-D3 single point, 6 runs (77 to 81 atoms): 9 to 17 s each on 16 vCPUs (AMD EPYC).", "HSE06 single point, 6 runs (77 to 81 atoms): 27 to 56 s each on 16 vCPUs (AMD EPYC)."]}